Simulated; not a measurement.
{"material": "R-3m YOF(0001) on C2/c Ta₂O₅(110)", "family": "junctions of semiconductors and insulators", "design": {"substrate": "Ta2O5", "film": "YOF", "fit": 1}, "method": "One abrupt interface between two stoichiometric slabs in vacuum, at 0 K, with the film strained to the substrate. Indices are on the axes of each space group's standard setting. Each crystal was relaxed beforehand in r²SCAN+rVV10 in VASP. The learned potential PET-MAD ranked its faces and endings, and with D3 chose the arrangement, and but for magnetic metals and some other magnets set the film's thinning and inner displacements and each slab's far face, which DFT holds as they are. r²SCAN+rVV10 in our DFT code (PAW, 480 eV, dipole correction) relaxed up to 6 Å on each side of the interface, and the same atoms of each slab alone, for up to three pairs of endings. The values are those of the pair with the highest work of separation less the cost of its two cuts, which is the potential's less what the bare slabs gain in DFT. Band edges are those of the unstrained bulk crystals in HSE06, plus any spin–orbit shift from r²SCAN in VASP, lined up by the atoms' potentials in each slab's middle, and followed to the interface along any field there.", "check_against_measurements": {"summary": "The valence offsets were compared with published measurements on 103 pairs, whatever face was measured, and the conduction offsets on 40, many of them derived from measured gaps. They were 0.91 and 0.93 eV off (root mean square). Half of the valence offsets were within 0.38 eV, but 19 missed by over 1 eV, and the worst by 3.9 eV. Sorted afterwards, those with a face that is said to be made neutral by a partly filled plane, or with a warning of a field, did no better than predicting no change, and those with a gap of over 6 eV were about 1.2 eV off. The work and the dipole are unchecked. About a fifth of the library was added after this comparison: most of its magnets, ordered alloys and semimetals, every crystal of over 24 atoms, and those with Pr, Nd or a noble gas.", "properties": {"valence offset": {"bar": "missed, with a mean error in a change of 0.92 eV, against a bar of 0.35 and 1.76 for predicting no change", "least_change_taken_as_resolved": "0.95 eV"}, "conduction offset": {"bar": "missed, with a mean error in a change of 0.70 eV, against a bar of 0.35 and 1.42 for predicting no change", "least_change_taken_as_resolved": "0.95 eV"}}}, "known_limit": "Our DFT code often warns that a k-mesh, which is shifted off Γ, lacks the crystal's symmetry. For 107 bulk crystals with that warning, the HSE06 gaps were within 0.1 eV of VASP's. Its effect on the slabs is untested.", "warnings": ["This is the B form of Ta₂O₅, which is made under pressure, and not the form of usual films.", "Nothing tests how far the two crystals would react in time, or whether this interface could be grown. Other faces, endings or oxygen contents can give very different values."], "substrate": {"formula": "Ta2O5", "space_group": "C2/c", "lattice_lengths_A": [12.798, 4.838, 5.511], "face": "(110)", "cells_in_the_ending": 1, "outer_planes_before_relaxing": "TaO₂, O₂ at 1.0 Å, TaO at 1.4 Å, TaO at 2.2 Å", "on_the_relaxed_bare_face": "each element's outermost atom lies at a depth of 0.0 Å for O and 0.6 Å for Ta", "hse06_gap_eV": 4.69, "r2scan_rvv10_gap_without_spin_orbit_coupling_eV": 3.68, "spin_orbit_coupling_included": true, "bare_ionisation_energy_eV": 7.63, "bare_electron_affinity_eV": 2.94}, "film": {"formula": "YOF", "space_group": "R-3m", "lattice_lengths_A": [3.786, 3.786, 18.832], "face": "(0001)", "cells_in_the_ending": 1, "outer_planes_before_relaxing": "F, Y at 1.0 Å, O at 1.6 Å", "on_the_relaxed_bare_face": "each element's outermost atom lies at a depth of 0.0 Å for F, 1.1 Å for Y and 1.7 Å for O", "note": "The lattice lengths are the unstrained crystal's, and the bare levels the strained film's.", "hse06_gap_eV": 6.66, "r2scan_rvv10_gap_without_spin_orbit_coupling_eV": 5.47, "spin_orbit_coupling_included": true, "bare_ionisation_energy_eV": 7.61, "bare_electron_affinity_eV": 0.95}, "fit": "6 cells of YOF(0001) on 2 of Ta₂O₅(110), with [1-210] along [1-12], in 73.3 Å² and 220 atoms; the film is strained by +2.2% and −3.7% in the plane and +1.0% along its normal", "values": {"valence_offset_eV": -0.38, "conduction_offset_eV": 1.6, "work_of_separation_J_per_m2": 0.82, "shortest_distance_across_A": 2.1, "interface_dipole_eV": -0.4, "alignment": "straddling (type I), with the lower conduction edge in Ta₂O₅ and the higher valence edge in Ta₂O₅"}, "standard_errors": {}, "definitions": {"valence_offset_eV": "The film's valence edge less the substrate's.", "conduction_offset_eV": "The film's conduction edge less the substrate's.", "work_of_separation_J_per_m2": "The energy to part the interface into two relaxed slabs, with the film still strained.", "shortest_distance_across_A": "The shortest distance between an atom of the substrate and one of the film.", "interface_dipole_eV": "How far joining raises the film's levels against the substrate's, from where a common vacuum level puts them."}, "search": ["the learned potential PET-MAD, with D3's dispersion, relaxed 32 placings, and has a work of separation of 0.83 J/m² for this one", "Ta₂O₅ ends, before relaxing and in one cell of its face, in TaO₂, O₂ at 1.0 Å, TaO at 1.4 Å, TaO at 2.2 Å", "YOF ends, before relaxing and in one cell of its face, in F, Y at 1.0 Å, O at 1.6 Å"], "other_endings": [], "bonding": "shortest distance across 2.10 Å (F–Ta, the film's atom first); contacts within 1.17 times their covalent radii and 0.7 Å of both atoms' shortest: F–Ta 2.7 per nm² at 2.10–2.11 Å, Y–O 2.7 per nm² at 2.63–2.73 Å", "structure": {"cell_A": [[3.926, 6.655, 0.0], [-7.096, 6.655, 0.0], [0.0, 0.0, 50.4]], "symbols": "O Ta O O O Ta O O Ta O O O Ta O O Ta O O O Ta O O Ta O O O Ta O O Ta O O O Ta O O Ta O O O Ta O O Ta O O O Ta O O Ta O O O Ta O O Ta O O O Ta O O Ta O O O Ta O O Ta O O O Ta O O Ta O O O Ta O O Ta O O O Ta O O Ta O O O Ta O O Ta O O O Ta O O Ta O O O Ta O F Y O O Y F F Y O O Y F F Y O O Y F F Y O O Y F F Y O O Y F F Y O O Y F F Y O O Y F F Y O O Y F F Y O O Y F F Y O O Y F F Y O O Y F F Y O O Y F F Y O O Y F F Y O O Y F F Y O O Y F F Y O O Y F F Y O O Y F F Y O O Y F", "substrate_atoms": 112, "positions_from_the_learned_potential_A": [[1.06, 6.51, 6.87], [-4.95, 8.28, 7.52], [-5.01, 10.1, 7.01], [-0.37, 3.93, 7.93], [0.43, 1.41, 8.03], [1.29, 5.0, 8.12], [-3.76, 8.42, 8.88], [2.85, 5.63, 8.96], [-0.53, 2.69, 9.35], [0.14, 5.96, 9.44], [1.29, 3.52, 9.78], [-3.08, 10.51, 10.51], [-3.01, 12.66, 10.48], [-0.12, 1.19, 10.59], [-4.53, 8.22, 11.51], [-4.9, 10.09, 11.55], [2.3, 5.55, 11.61], [-0.46, 5.79, 12.29], [0.66, 3.41, 12.55], [-4.19, 6.85, 12.77], [-3.68, 10.27, 13.05], [-2.66, 7.56, 13.52], [-0.57, 4.32, 13.81], [-5.41, 7.76, 14.03], [1.22, 5.38, 14.29], [-3.12, 12.29, 14.94], [0.15, 1.09, 15.06], [-0.21, 2.97, 15.11], [-4.55, 9.96, 15.97], [2.19, 5.18, 16.02], [-3.22, 7.29, 16.14], [-5.98, 7.55, 16.79], [0.66, 5.17, 17.05], [-4.19, 8.61, 17.28], [-3.68, 12.02, 17.56], [-2.66, 9.32, 18.03], [-0.57, 6.08, 18.31], [1.68, 2.86, 18.54], [-4.29, 7.14, 18.8], [0.04, 0.74, 19.47], [0.13, 2.85, 19.53], [-0.24, 4.72, 19.59], [2.47, 5.11, 20.45], [-3.31, 6.88, 20.56], [-3.23, 9.06, 20.56], [1.03, 2.79, 21.3], [-4.88, 6.97, 21.57], [-4.23, 10.24, 21.66], [-2.12, 7.22, 22.1], [-2.62, 11.19, 22.22], [-5.98, 7.89, 22.9], [1.92, 4.88, 23.01], [-4.34, 9.02, 23.09], [0.41, 2.72, 24.19], [0.31, 4.58, 23.71], [-0.37, 6.36, 24.23], [-4.45, 6.51, 6.87], [0.56, 8.28, 7.52], [-3.42, 3.45, 7.01], [-1.96, 10.58, 7.93], [-1.15, 8.06, 8.03], [-4.22, 5.0, 8.12], [1.75, 8.42, 8.88], [-2.66, 5.63, 8.96], [-2.11, 9.35, 9.35], [-5.38, 5.96, 9.44], [-0.29, 10.18, 9.78], [-1.5, 3.86, 10.51], [-1.42, 6.01, 10.48], [-1.7, 7.84, 10.59], [0.98, 8.22, 11.51], [-3.31, 3.44, 11.55], [-3.21, 5.55, 11.61], [-5.98, 5.79, 12.29], [-0.93, 10.07, 12.55], [1.32, 6.85, 12.77], [-2.1, 3.61, 13.05], [2.85, 7.56, 13.52], [-2.15, 10.97, 13.81], [0.1, 7.76, 14.03], [-4.29, 5.38, 14.29], [-1.53, 5.64, 14.94], [-1.43, 7.75, 15.06], [-1.79, 9.63, 15.11], [-2.96, 3.3, 15.97], [-3.32, 5.18, 16.02], [2.29, 7.29, 16.14], [-0.46, 7.55, 16.79], [-4.85, 5.17, 17.05], [1.32, 8.61, 17.28], [-2.1, 5.37, 17.56], [-1.07, 2.66, 18.03], [-6.08, 6.08, 18.31], [0.1, 9.52, 18.54], [1.22, 7.14, 18.8], [-1.55, 7.38, 19.47], [-1.43, 9.5, 19.55], [-1.79, 11.37, 19.59], [-3.04, 5.04, 20.57], [2.19, 6.94, 20.6], [-1.68, 2.43, 20.62], [-0.54, 9.35, 21.31], [0.62, 6.94, 21.64], [-2.65, 3.56, 21.85], [-0.5, 0.65, 22.12], [-1.02, 4.39, 22.43], [-0.57, 7.84, 22.95], [-3.76, 4.76, 23.14], [1.07, 8.95, 23.26], [-1.48, 9.31, 23.99], [-1.54, 11.2, 23.67], [-5.75, 6.48, 24.16], [-4.28, 5.72, 43.53], [-4.22, 7.97, 42.44], [-2.4, 6.83, 41.86], [-4.24, 8.0, 40.17], [-4.14, 10.19, 39.6], [-4.31, 5.77, 38.52], [-6.13, 6.91, 37.17], [-4.33, 5.79, 36.11], [-4.23, 7.99, 35.54], [-4.34, 5.8, 33.82], [-4.24, 7.99, 33.25], [-2.43, 6.88, 32.18], [-4.29, 8.06, 30.82], [-4.22, 10.27, 29.72], [-4.33, 5.84, 29.2], [-6.18, 6.91, 27.46], [-4.3, 5.89, 26.95], [-4.24, 8.08, 25.92], [1.1, 2.39, 43.53], [1.16, 4.65, 42.44], [-4.11, 10.16, 41.86], [1.14, 4.67, 40.17], [1.25, 6.86, 39.6], [1.07, 2.44, 38.52], [-0.75, 3.58, 37.17], [1.05, 2.47, 36.11], [1.16, 4.66, 35.54], [1.04, 2.47, 33.82], [1.15, 4.67, 33.25], [-4.14, 10.21, 32.18], [1.1, 4.7, 30.79], [1.18, 6.95, 29.76], [1.04, 2.45, 29.12], [-0.76, 3.67, 27.43], [0.99, 2.43, 26.8], [1.04, 4.78, 25.69], [-0.61, 5.72, 43.53], [-0.55, 7.97, 42.44], [1.27, 6.83, 41.86], [-0.57, 8.0, 40.17], [-0.46, 10.19, 39.6], [-0.64, 5.77, 38.52], [-2.46, 6.91, 37.17], [-0.66, 5.79, 36.11], [-0.55, 7.99, 35.54], [-0.67, 5.8, 33.82], [-0.56, 7.99, 33.25], [1.24, 6.88, 32.18], [-0.6, 8.06, 30.81], [-0.53, 10.3, 29.74], [-0.68, 5.82, 29.2], [-2.51, 6.97, 27.54], [-0.72, 5.9, 26.92], [-0.58, 8.11, 26.11], [-2.32, 9.04, 43.53], [-2.26, 11.3, 42.44], [-0.44, 10.16, 41.86], [-2.28, 11.33, 40.17], [-6.1, 6.86, 39.6], [-2.35, 9.1, 38.52], [-4.17, 10.23, 37.17], [-2.37, 9.12, 36.11], [-2.26, 11.31, 35.54], [-2.38, 9.13, 33.82], [-2.27, 11.32, 33.25], [-0.47, 10.21, 32.18], [-2.32, 11.37, 30.81], [-6.16, 6.95, 29.76], [-2.4, 9.15, 29.16], [-4.26, 10.34, 27.41], [-2.42, 9.14, 26.9], [-2.34, 11.21, 25.61], [3.06, 5.72, 43.53], [-0.8, 1.32, 42.44], [-6.07, 6.83, 41.86], [-0.82, 1.34, 40.17], [-0.72, 3.54, 39.6], [3.04, 5.77, 38.52], [1.22, 6.91, 37.17], [3.02, 5.79, 36.11], [-0.8, 1.33, 35.54], [3.01, 5.8, 33.82], [-0.81, 1.34, 33.25], [-6.11, 6.88, 32.18], [-0.87, 1.4, 30.8], [-0.77, 3.62, 29.71], [3.01, 5.81, 29.19], [1.17, 6.91, 27.52], [2.97, 5.87, 26.94], [-0.97, 1.33, 25.94], [1.35, 9.04, 43.53], [-2.51, 4.65, 42.44], [-0.69, 3.51, 41.86], [-2.53, 4.67, 40.17], [-2.43, 6.86, 39.6], [-2.6, 2.44, 38.52], [-0.5, 10.23, 37.17], [-2.62, 2.47, 36.11], [-2.52, 4.66, 35.54], [-2.63, 2.47, 33.82], [-2.52, 4.67, 33.25], [-0.72, 3.55, 32.18], [-2.57, 4.7, 30.81], [-2.48, 6.96, 29.79], [-2.64, 2.5, 29.13], [-0.59, 10.38, 27.47], [-2.66, 2.54, 26.89], [-2.59, 4.77, 25.84]], "relaxed_positions_A": [[1.06, 6.51, 6.87], [-4.95, 8.28, 7.52], [-5.01, 10.1, 7.01], [-0.37, 3.93, 7.93], [0.43, 1.41, 8.03], [1.29, 5.0, 8.12], [-3.76, 8.42, 8.88], [2.85, 5.63, 8.96], [-0.53, 2.69, 9.35], [0.14, 5.96, 9.44], [1.29, 3.52, 9.78], [-3.08, 10.51, 10.51], [-3.01, 12.66, 10.48], [-0.12, 1.19, 10.59], [-4.53, 8.22, 11.51], [-4.9, 10.09, 11.55], [2.3, 5.55, 11.61], [-0.46, 5.79, 12.29], [0.66, 3.41, 12.55], [-4.19, 6.85, 12.77], [-3.68, 10.27, 13.05], [-2.66, 7.56, 13.52], [-0.57, 4.32, 13.81], [-5.41, 7.76, 14.03], [1.22, 5.38, 14.29], [-3.12, 12.29, 14.94], [0.15, 1.09, 15.06], [-0.21, 2.97, 15.11], [-4.55, 9.96, 15.97], [2.19, 5.18, 16.02], [-3.22, 7.29, 16.14], [-5.98, 7.55, 16.79], [0.66, 5.17, 17.05], [-4.19, 8.61, 17.28], [-3.68, 12.02, 17.56], [-2.66, 9.32, 18.03], [-0.57, 6.08, 18.31], [1.68, 2.86, 18.54], [-4.29, 7.14, 18.8], [0.04, 0.75, 19.47], [0.13, 2.85, 19.53], [-0.23, 4.73, 19.61], [2.48, 5.11, 20.45], [-3.3, 6.88, 20.55], [-3.24, 9.06, 20.55], [1.04, 2.78, 21.3], [-4.86, 6.98, 21.58], [-4.23, 10.24, 21.66], [-2.1, 7.22, 22.08], [-2.62, 11.18, 22.22], [-5.97, 7.9, 22.91], [1.91, 4.87, 23.01], [-4.33, 9.02, 23.1], [0.44, 2.72, 24.21], [0.3, 4.58, 23.73], [-0.37, 6.37, 24.23], [-4.45, 6.51, 6.87], [0.56, 8.28, 7.52], [-3.42, 3.45, 7.01], [-1.96, 10.58, 7.93], [-1.15, 8.06, 8.03], [-4.22, 5.0, 8.12], [1.75, 8.42, 8.88], [-2.66, 5.63, 8.96], [-2.11, 9.35, 9.35], [-5.38, 5.96, 9.44], [-0.29, 10.18, 9.78], [-1.5, 3.86, 10.51], [-1.42, 6.01, 10.48], [-1.7, 7.84, 10.59], [0.98, 8.22, 11.51], [-3.31, 3.44, 11.55], [-3.21, 5.55, 11.61], [-5.98, 5.79, 12.29], [-0.93, 10.07, 12.55], [1.32, 6.85, 12.77], [-2.1, 3.61, 13.05], [2.85, 7.56, 13.52], [-2.15, 10.97, 13.81], [0.1, 7.76, 14.03], [-4.29, 5.38, 14.29], [-1.53, 5.64, 14.94], [-1.43, 7.75, 15.06], [-1.79, 9.63, 15.11], [-2.96, 3.3, 15.97], [-3.32, 5.18, 16.02], [2.29, 7.29, 16.14], [-0.46, 7.55, 16.79], [-4.85, 5.17, 17.05], [1.32, 8.61, 17.28], [-2.1, 5.37, 17.56], [-1.07, 2.66, 18.03], [-6.08, 6.08, 18.31], [0.1, 9.52, 18.54], [1.22, 7.14, 18.8], [-1.55, 7.38, 19.46], [-1.43, 9.5, 19.55], [-1.79, 11.38, 19.6], [-3.03, 5.04, 20.57], [2.19, 6.95, 20.6], [-1.68, 2.44, 20.62], [-0.54, 9.35, 21.31], [0.64, 6.96, 21.64], [-2.66, 3.56, 21.85], [-0.48, 0.65, 22.11], [-1.03, 4.37, 22.45], [-0.57, 7.85, 22.96], [-3.77, 4.75, 23.13], [1.07, 8.95, 23.27], [-1.48, 9.31, 24.01], [-1.55, 11.21, 23.68], [-5.74, 6.48, 24.17], [-4.29, 5.72, 43.48], [-4.22, 7.98, 42.39], [-2.4, 6.84, 41.81], [-4.25, 8.0, 40.12], [-4.14, 10.2, 39.55], [-4.31, 5.78, 38.47], [-6.13, 6.91, 37.12], [-4.33, 5.8, 36.06], [-4.23, 7.99, 35.49], [-4.34, 5.81, 33.77], [-4.24, 8.0, 33.2], [-2.43, 6.89, 32.13], [-4.28, 8.07, 30.79], [-4.22, 10.27, 29.68], [-4.33, 5.85, 29.18], [-6.18, 6.92, 27.43], [-4.3, 5.91, 26.92], [-4.23, 8.09, 25.9], [1.1, 2.4, 43.48], [1.16, 4.65, 42.39], [-4.11, 10.17, 41.81], [1.14, 4.68, 40.12], [1.24, 6.87, 39.55], [1.07, 2.45, 38.47], [-0.75, 3.58, 37.12], [1.05, 2.47, 36.06], [1.16, 4.67, 35.49], [1.04, 2.48, 33.77], [1.15, 4.67, 33.2], [-4.15, 10.21, 32.13], [1.11, 4.71, 30.77], [1.19, 6.96, 29.73], [1.04, 2.46, 29.1], [-0.76, 3.68, 27.4], [0.99, 2.44, 26.77], [1.05, 4.79, 25.69], [-0.61, 5.72, 43.48], [-0.55, 7.98, 42.39], [1.27, 6.84, 41.81], [-0.57, 8.0, 40.12], [-0.47, 10.2, 39.55], [-0.64, 5.78, 38.47], [-2.46, 6.91, 37.12], [-0.66, 5.8, 36.06], [-0.55, 7.99, 35.49], [-0.67, 5.81, 33.77], [-0.56, 8.0, 33.2], [1.24, 6.89, 32.13], [-0.6, 8.07, 30.78], [-0.53, 10.31, 29.7], [-0.68, 5.82, 29.18], [-2.51, 6.98, 27.51], [-0.71, 5.91, 26.9], [-0.57, 8.12, 26.11], [-2.32, 9.05, 43.48], [-2.26, 11.31, 42.39], [-0.44, 10.17, 41.81], [-2.28, 11.33, 40.12], [-6.1, 6.87, 39.55], [-2.35, 9.11, 38.47], [-4.17, 10.24, 37.12], [-2.37, 9.13, 36.06], [-2.27, 11.32, 35.49], [-2.38, 9.13, 33.77], [-2.27, 11.33, 33.2], [-0.47, 10.21, 32.13], [-2.31, 11.37, 30.78], [-6.16, 6.96, 29.73], [-2.39, 9.16, 29.13], [-4.26, 10.34, 27.4], [-2.42, 9.15, 26.87], [-2.38, 11.21, 25.6], [3.06, 5.72, 43.48], [-0.8, 1.33, 42.39], [-6.08, 6.84, 41.81], [-0.82, 1.35, 40.12], [-0.72, 3.54, 39.55], [3.03, 5.78, 38.47], [1.21, 6.91, 37.12], [3.01, 5.8, 36.06], [-0.81, 1.34, 35.49], [3.01, 5.81, 33.77], [-0.81, 1.35, 33.2], [-6.11, 6.89, 32.13], [-0.86, 1.41, 30.78], [-0.76, 3.63, 29.68], [3.02, 5.82, 29.17], [1.17, 6.92, 27.51], [2.97, 5.88, 26.93], [-0.97, 1.33, 25.93], [1.35, 9.05, 43.48], [-2.51, 4.65, 42.39], [-0.69, 3.51, 41.81], [-2.54, 4.68, 40.12], [-2.43, 6.87, 39.55], [-2.6, 2.45, 38.47], [-0.5, 10.24, 37.12], [-2.62, 2.47, 36.06], [-2.52, 4.67, 35.49], [-2.63, 2.48, 33.77], [-2.53, 4.67, 33.2], [-0.72, 3.56, 32.13], [-2.57, 4.71, 30.78], [-2.48, 6.97, 29.76], [-2.64, 2.51, 29.1], [-0.59, 10.4, 27.44], [-2.66, 2.55, 26.87], [-2.58, 4.78, 25.82]], "largest_force_eV_per_A": 0.019}, "run_times": ["structure search with the learned potential PET-MAD and D3 (220 atoms): 646 s on 16 vCPUs (AMD EPYC).", "r²SCAN+rVV10 potentials and edges of a bulk crystal in our DFT code, 2 runs (6 to 14 atoms): 9 to 11 s each on 16 vCPUs (AMD EPYC, Intel Xeon).", "HSE06 band edges of a bulk crystal in our DFT code, 2 runs (6 to 14 atoms): 9 to 10 s each on 16 vCPUs (AMD EPYC).", "r²SCAN+rVV10 relaxation of a slab in our DFT code, 3 runs (108 to 220 atoms): 69 to 855 s each on 16 vCPUs (AMD EPYC, Intel Xeon).", "r²SCAN+rVV10 single point of a slab in our DFT code, 3 runs (108 to 220 atoms): 86 to 200 s each on 16 vCPUs (AMD EPYC, Intel Xeon)."]}